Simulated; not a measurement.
{"reaction": "MoCl5 + H → MoCl4 + HCl", "what": "Abstraction in the gas: H takes Cl from Mo.", "about": "One reaction of two uncharged molecules in the gas. The first is a precursor for atomic layer or chemical vapour deposition, a fragment of one or the product of its earlier exchanges, and the other a co-reactant, etchant, by-product or radical that it may meet. Such reactions run where doses overlap, and are only analogues of those on a surface. The reaction was listed by rule, so the same pair may react faster in another way, and its molecules may never have been made. Each is taken as a monomer, though some, such as BH3 and many of Al's, dimerise. Formulas show which atoms are joined, and no multiple bonds.", "method": {"program": "PySCF 2.15.1, in Gaussian basis sets with density fitting. Elements beyond Kr have scalar-relativistic core potentials, and lighter ones no relativity.", "search": "The learned potential OrbMol-v2 searched each molecule's shapes, conformers and spins. It sought the path from random guesses with the bonds half made, and by drawing the free molecules together, and followed each saddle down on both sides. Isomers of one complex are taken to interconvert freely.", "structures": "The lowest few forms of each molecule and the lowest path's saddles were relaxed in ωB97X-D3(BJ), in def2-TZVP with def2-SVP on C and H. So were that path's intermediates, and the reactants' complex and the deepest one where the potential binds them by over 34 kJ/mol, in one whole spin. That functional also gave the harmonic vibrations (by finite differences), the dipoles, the Mayer bond orders and the Hirshfeld charges, whose free atoms are spherical, spin-restricted Hartree–Fock ones.", "energies": "Single points on those structures in def2-TZVPD, with no counterpoise correction. ωB97M-V is the main method, and each molecule has the spin that is lowest in it. Open shells are unrestricted, and so is a singlet saddle, pair's complex or molecule with a partly filled d shell, where ωB97X-D3(BJ) finds that lower. Those states were tested for stability only in that functional, from which the others start. The d⁰ molecules of Cr, Ru and Os were tested too, unless a doubt says otherwise, but are taken as open shells only where all four functionals prefer that by 8 kJ/mol or more, since exact exchange favours it. Other singlet molecules are restricted and untested. r²SCAN has no exact exchange, and usually puts barriers too low. Spin–orbit coupling is left out, but for the levels of free O, OH and halogen atoms, which are from separate first-order PBE0 runs in our DFT code.", "CCSD(T)": "On restricted Hartree–Fock orbitals with a frozen core, in def2-TZVPP, plus MP2's change on going to def2-QZVPP. It isn't extrapolated to a complete basis. Transition metals' outer s and p shells, and the d shells of Ga to Br and In to I, are correlated in these valence bases with no counterpoise correction, which overbinds their saddles and complexes (by up to 26 kJ/mol, or 39%, in a few tests in MP2).", "thermal_terms": "Ideal gases at 1 bar, of rigid rotors with unscaled harmonic vibrations, each in one conformer. The entropy of modes under about 100 cm⁻¹ is damped by Grimme's formula. All the methods share these terms.", "rates": "Transition-state theory from the free reactants over each saddle, with Eckart's tunnelling. That is in series with their meeting, as hard spheres 5 Å across, and with the products' parting, by detailed balance with such a meeting (or for a single product, with its falling apart at kT/h). They're forward rates, in the limit of high pressure, with any complex in a steady state. An error of 10 kJ/mol changes one eightfold at 300 °C. The shared entropies' error can be tenfold too, and isn't in the spread."}, "known_errors": ["Against measurements on small molecules, ωB97M-V missed three of our five marks. Its reaction enthalpies are off by 7 kJ/mol on average (8%) in 27 cases with no transition metal, which passed, and by 20 (24%) in 14 with one, which missed. Its 16 rates of abstraction are off threefold on average, which passed. Its 12 other rates are off twentyfold, and their changes between like cases by 106%, which missed. The worst are its only two of transition metals: Ti(NMe2)4 with NH3 is ten million times too slow, for no known reason, and Fe(CO)4 with H2, which changes spin, 20,000 times too fast. Its 20 activation energies are off by 7 kJ/mol (42%), which missed. In that order CCSD(T), which lacks that Ti case, is off by 6%, 16%, elevenfold, eightfold and 21%. Four more cases have no calculated rate. Nearly all the rates are of silanes and germanes, and none is of Mo, W, Ru, Rh or Ir, nor of an exchange between centres, a silylation, an addition to an oxo or a transfer of O.", "In 47 random cases with a rate, most of them small, a separate search from other random starts gave one over ten times higher in 1 (2%), by 300,000 times, and over ten times lower in 2.", "DFT refines only the potential's lowest saddle for a stage, unless that fails. "], "molecules": {"MoCl5": {"spin": "doublet", "reacting_bonds": ["Mo–Cl 2.28 Å, order 1.13"], "charges_e": ["Mo +0.65"], "dipole_D": 1.23, "symmetry_number": 2}, "H": {"spin": "doublet", "dipole_D": 0.0, "symmetry_number": 1}, "MoCl4": {"spin": "triplet", "other_spins_over_it_kJ_mol": {"singlet, as one determinant that mixes spins (⟨S²⟩ is 1.00 in ωB97M-V), so the pure spin's gap can be twice this": {"ωB97M-V": 33.9, "PW6B95-D3(BJ)": 32.3, "PBE0-D3(BJ)": 35.2, "r²SCAN-D4": 42.2}}, "charges_e": ["Mo +0.61"], "dipole_D": 0.01, "symmetry_number": 12}, "HCl": {"spin": "singlet", "reacting_bonds": ["H–Cl 1.28 Å, order 0.99"], "dipole_D": 1.26, "symmetry_number": 1}}, "reaction_enthalpy_at_298_K_kJ_mol": {"ωB97M-V": -272.4, "PW6B95-D3(BJ)": -248.6, "PBE0-D3(BJ)": -243.8, "r²SCAN-D4": -224.1, "CCSD(T)": -253.8, "range": "48.3 kJ/mol, 19% of their mean size", "signs": "agree"}, "of_which_zero_point_kJ_mol": 12.9, "reaction_entropy_at_298_K_J_mol_K": 36.3, "ωB97M-V_reaction_free_energy_at_1_bar_kJ_mol": {"100 °C": -285.7, "200 °C": -288.6, "300 °C": -291.2, "400 °C": -293.4}, "paths": [{"whole_spin": "triplet", "tries": 240, "path": "The lowest found. A lower one may exist.", "stages": [{"saddle_between": "the reactants' complex and the products' complex, by descents in DFT", "imaginary_mode_cm-1": "467i", "enthalpy_over_the_free_reactants_at_298_K_kJ_mol": {"ωB97M-V": 2.2, "PW6B95-D3(BJ)": -6.9, "PBE0-D3(BJ)": -9.2, "r²SCAN-D4": -19.0, "CCSD(T)": 0.2, "range": "21.2 kJ/mol, of values near zero", "signs": "differ"}, "of_which_zero_point_kJ_mol": 2.4, "entropy_at_298_K_J_mol_K": -88.8, "parting": ["Mo–Cl 2.29 Å, order 1.08"], "forming": ["H–Cl 2.38 Å, order 0.05"], "charge_on_the_first_reactants_atoms_e": -0.03, "spin_on_them": 1.17, "structure_Å": "Mo 0.00 0.00 0.00; Cl 1.27 0.68 1.78; Cl 1.88 -0.63 -1.01; Cl -1.06 -1.39 1.38; Cl -0.79 2.02 -0.33; Cl -1.17 -0.92 -1.73; H 0.70 2.99 1.80"}]}], "rates": {"°C": [100, 200, 300, 400], "log10_rate_constant_cm3_per_molecule_and_s": {"ωB97M-V": [-11.3, -11.1, -10.9, -10.8], "PW6B95-D3(BJ)": [-10.1, -10.1, -10.1, -10.1], "PBE0-D3(BJ)": [-9.8, -9.9, -9.9, -9.9], "r²SCAN-D4": [-8.8, -9.0, -9.1, -9.2], "CCSD(T)": [-11.0, -10.9, -10.7, -10.6], "range": [2.5, 2.1, 1.8, 1.6]}, "ωB97M-V_log10_chance_per_collision": [-2.7, -2.5, -2.4, -2.3], "ωB97M-V_limited_at_300_°C_by": "a saddle", "ωB97M-V_tunnelling_factor_at_the_highest_saddle": [1.1, 1.1, 1.0, 1.0]}, "run_times": ["search over shapes, conformers and spins, with the learned potential OrbMol-v2, 3 runs (2 to 6 atoms): 10 to 19 s each on 4 vCPUs (AMD EPYC, Intel Xeon).", "ωB97X-D3(BJ) relaxations and vibrations, and single points in four functionals, in PySCF, 2 runs (5 to 6 atoms): 1,090 to 1,621 s each on 16 vCPUs (AMD EPYC).", "ωB97X-D3(BJ) relaxations and vibrations, and single points in four functionals, in PySCF, 2 runs (1 to 2 atoms): 3 to 8 s each on 4 vCPUs (AMD EPYC).", "search for a reaction's path, with the learned potential OrbMol-v2, 2 runs (7 atoms): 213 to 234 s each on 16 vCPUs (AMD EPYC).", "ωB97X-D3(BJ) saddle search and vibrations, and single points in four functionals, in PySCF (7 atoms): 1,796 s on 8 vCPUs (Intel Xeon).", "CCSD(T) in a triple-zeta basis, and MP2 in that and a quadruple-zeta one, in PySCF, 3 runs (5 to 7 atoms): 1,144 to 6,104 s each on 16 vCPUs (AMD EPYC, Intel Xeon).", "CCSD(T) in a triple-zeta basis, and MP2 in that and a quadruple-zeta one, in PySCF, 2 runs (1 to 2 atoms): 2 to 4 s each on 4 vCPUs (AMD EPYC)."]}